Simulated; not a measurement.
{"series": "added HX (0.8 per nm², or 1/4 for each (1×1) cell of the unreconstructed face (a tetragonal cell, with twice the cubic one's area)), on bare tetragonal SrTiO₃(001), TiO₂-ended", "what_changes": "the halogen X", "about": "These values are gathered from the members' own records, and the series may have further members that aren't given here. A pair of members is compared in the methods that have both. The methods disagree on it if two put it in opposite orders, each by more than any stated margin, and it's otherwise too close to tell if one is within that margin. Signs are counted likewise. A percentage is null where the mean size is within the margin. Agreement between methods doesn't show that they're right.", "quantities": [{"quantity": "the mean energy of HX(g) → HX(surface, split or whole), in eV", "methods_and_checks": ["r²SCAN+rVV10, on the lowest structures that a search on learned potentials and DFT's relaxations found. A mean or a change counts from the starting surface. RPBE, rev-vdW-DF2 and HSE06 are single points on the r²SCAN+rVV10 structures and lattice, and of those only rev-vdW-DF2 has dispersion. The cell keeps the untreated lattice, so a modified layer can be strained. Energies have no zero-point, thermal or spin–orbit terms, and none is a barrier. These values haven't been checked against measurements."], "members": [{"member": "F", "note": "The added atoms lie on the surface, and break none of its back bonds. Still whole: 0 of the 1 HF.", "r²SCAN+rVV10": -2.1, "RPBE": -1.62, "rev-vdW-DF2": -1.89, "HSE06": -1.93}, {"member": "Cl", "note": "The added atoms lie on the surface, and break none of its back bonds. Still whole: 0 of the 1 HCl.", "r²SCAN+rVV10": -1.94, "RPBE": -1.38, "rev-vdW-DF2": -1.73, "HSE06": -1.74}, {"member": "Br", "note": "The added atoms lie on the surface, and break none of its back bonds. Still whole: 0 of the 1 HBr.", "r²SCAN+rVV10": -2.0, "RPBE": -1.43, "rev-vdW-DF2": -1.78, "HSE06": -1.78}], "agreement": {"margin": 0.03, "all methods": {"on_each_member's_sign": {"agree": 3, "disagree": 0}, "on_each_pair's_order": {"agree": 3, "disagree": 0}}, "RPBE against r²SCAN+rVV10": {"on_each_member's_sign": {"agree": 3, "disagree": 0}, "on_each_pair's_order": {"agree": 3, "disagree": 0}, "mean_difference": 0.537, "mean_absolute_difference_as_percent_of_the_mean_size": 26.7, "mean_absolute_difference_in_changes_between_members_as_percent_of_their_mean_size": 56.2}, "rev-vdW-DF2 against r²SCAN+rVV10": {"on_each_member's_sign": {"agree": 3, "disagree": 0}, "on_each_pair's_order": {"agree": 3, "disagree": 0}, "mean_difference": 0.213, "mean_absolute_difference_as_percent_of_the_mean_size": 10.6, "mean_absolute_difference_in_changes_between_members_as_percent_of_their_mean_size": 6.2}, "HSE06 against r²SCAN+rVV10": {"on_each_member's_sign": {"agree": 3, "disagree": 0}, "on_each_pair's_order": {"agree": 3, "disagree": 0}, "mean_difference": 0.197, "mean_absolute_difference_as_percent_of_the_mean_size": 9.8, "mean_absolute_difference_in_changes_between_members_as_percent_of_their_mean_size": 31.2}}}, {"quantity": "the rise of the vacuum level over the slab's inside, in eV", "methods_and_checks": ["r²SCAN+rVV10, on the lowest structures that a search on learned potentials and DFT's relaxations found. A mean or a change counts from the starting surface. RPBE, rev-vdW-DF2 and HSE06 are single points on the r²SCAN+rVV10 structures and lattice, and of those only rev-vdW-DF2 has dispersion. The cell keeps the untreated lattice, so a modified layer can be strained. Energies have no zero-point, thermal or spin–orbit terms, and none is a barrier. These values haven't been checked against measurements."], "members": [{"member": "F", "r²SCAN+rVV10": 0.39, "RPBE": 0.39, "rev-vdW-DF2": 0.37, "HSE06": 0.43}, {"member": "Cl", "r²SCAN+rVV10": 0.59, "RPBE": 0.6, "rev-vdW-DF2": 0.54, "HSE06": 0.62}, {"member": "Br", "r²SCAN+rVV10": 0.66, "RPBE": 0.66, "rev-vdW-DF2": 0.6, "HSE06": 0.7}], "agreement": {"margin": 0.03, "all methods": {"on_each_member's_sign": {"agree": 3, "disagree": 0}, "on_each_pair's_order": {"agree": 3, "disagree": 0}}, "RPBE against r²SCAN+rVV10": {"on_each_member's_sign": {"agree": 3, "disagree": 0}, "on_each_pair's_order": {"agree": 3, "disagree": 0}, "mean_difference": 0.00333, "mean_absolute_difference_as_percent_of_the_mean_size": 0.6, "mean_absolute_difference_in_changes_between_members_as_percent_of_their_mean_size": 3.7}, "rev-vdW-DF2 against r²SCAN+rVV10": {"on_each_member's_sign": {"agree": 3, "disagree": 0}, "on_each_pair's_order": {"agree": 3, "disagree": 0}, "mean_difference": -0.0433, "mean_absolute_difference_as_percent_of_the_mean_size": 7.9, "mean_absolute_difference_in_changes_between_members_as_percent_of_their_mean_size": 14.8}, "HSE06 against r²SCAN+rVV10": {"on_each_member's_sign": {"agree": 3, "disagree": 0}, "on_each_pair's_order": {"agree": 3, "disagree": 0}, "mean_difference": 0.0367, "mean_absolute_difference_as_percent_of_the_mean_size": 6.7, "mean_absolute_difference_in_changes_between_members_as_percent_of_their_mean_size": 3.7}}}]}